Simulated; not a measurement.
{"title": "Ordered monolayers of R–SH (R = 1H,1H,2H,2H-perfluorohexyl) on bare wurtzite ZnO(10-10)", "method": "Plane-wave PAW DFT in VASP 6.6.1, at 0 K with no vibrations. rev-vdW-DF2 relaxed the structures, and r²SCAN+rVV10, optB88-vdW and BEEF-vdW are single points on those. The three vdW-DFs use VASP's recommended PAW datasets at 500 eV, and r²SCAN+rVV10 harder ones at 600 eV. The single points have real-space projectors, a dipole correction and on a metal a finer mesh of k-points than the relaxations. Smearing is Gaussian, of 0.15 eV on a metal and otherwise 0.03, and energies are extrapolated to none. At each density, rigid molecules with extended chains were packed from random starts, the learned potential PET-MAD-S with D3 relaxed and varied the best of those, and DFT relaxed the lowest few. The free molecule is the lowest of up to four conformers, with its chain extended. A second search on the potential began from the lowest arrangements of the heads and their protons that it had found with ethyl tails.", "known_errors": "This kind of calculation missed our marks against measured monolayers, each of which was compared at its measured density, or else at the one with the lowest energy per molecule. For 33 layers the change of work function was off by 0.5 to 0.6 eV (69 to 87%, by the functional), mostly too negative, which is about as poor as guessing one value. Only 8 of those were measured from a clean face, and there rev-vdW-DF2 was off by 0.4 eV (56%). The tilts of 22 were off by 23° (109%), mostly too large. The thicknesses of 13 were off by 18%, and the densities of 18 by 19%, both mostly too small. The energies are unchecked. A second, harder search of 55 random layers found a packing over 0.1 eV lower for 3 of them, by up to 0.3 eV (16%). It moved their changes of work function, which depend strongly on the packing, by about 0.14 eV (12%) on average, and by up to 1.6 eV. Finer k-points moved 16 layers' energies by at most 0.02 eV (0.3% on average). The layer is a perfect crystal with at most three molecules in its cell, on a flat face. So small a cell can space the heads unevenly, which overstates a layer's crowding. A real layer has disordered chains, domains and pinholes, and may rebuild the face, as thiolates do on Cu, Ag and Au by binding adatoms. The search started from the stated form of the head, with acidic protons free to move, so another form may be lower. No barrier to forming the layer, or to its falling apart, was calculated. The energies leave out the entropy that a gas loses on binding, and any solvent, so they don't by themselves say which density forms. ", "face": {"name": "bare wurtzite ZnO(10-10)", "made": "The slab was cut from the bulk crystal, with 4 bilayers, of which the lowest 2 are held. Its back is bare and relaxed. It keeps the lattice constants of r²SCAN+rVV10, and was relaxed again in each layer's own cell."}, "molecule": {"formula": "C₆H₅F₉S", "smiles": "SCCC(F)(F)C(F)(F)C(F)(F)C(F)(F)F", "R": "1H,1H,2H,2H-perfluorohexyl"}, "equation": "R–SH → RS* + H*", "notation": "* marks what is on the face, and a negative energy is downhill from the clean face and the gas. The H* is on one of the face's anions. A tilt is from the face's normal, and the thickness runs from the clean face's highest atom to each molecule's highest, both other than H, and is averaged over the cell's molecules. The change of work function is that of the vacuum level over the face, against that under the slab. It leaves out band bending.", "layers": [{"molecules_per_nm²": 2.98, "area_per_molecule_Å²": 33.5, "molecules_in_the_cell": 1, "k_points": "3×3", "energy_of_the_equation_per_molecule_eV": {"rev-vdW-DF2": -2.32, "r²SCAN+rVV10": -2.57, "optB88-vdW": -2.65, "BEEF-vdW": -2.21}, "energy_per_area_in_rev-vdW-DF2_eV_per_nm²": -6.9, "change_of_work_function_eV": {"rev-vdW-DF2": 0.21, "r²SCAN+rVV10": 0.28, "optB88-vdW": 0.23, "BEEF-vdW": 0.31}, "tilt_of_each_tail_degrees": [49], "thickness_Å": 8.2, "gauche_bonds_within_the_cell's_tails": 0, "each_molecule's_bonds_to_the_face_Å": ["S–Zn 2.36, S–Zn 2.43"], "packings_relaxed_with_the_potential": 187, "DFT's_other_packings_above_it_eV_per_molecule": [0.0, 0.01, 0.17]}, {"molecules_per_nm²": 2.39, "area_per_molecule_Å²": 41.9, "molecules_in_the_cell": 2, "k_points": "1×3", "energy_of_the_equation_per_molecule_eV": {"rev-vdW-DF2": -2.37, "r²SCAN+rVV10": -2.63, "optB88-vdW": -2.7, "BEEF-vdW": -2.23}, "energy_per_area_in_rev-vdW-DF2_eV_per_nm²": -5.7, "change_of_work_function_eV": {"rev-vdW-DF2": -0.07, "r²SCAN+rVV10": 0.0, "optB88-vdW": -0.06, "BEEF-vdW": 0.01}, "tilt_of_each_tail_degrees": [80, 45], "thickness_Å": 6.8, "gauche_bonds_within_the_cell's_tails": 0, "each_molecule's_bonds_to_the_face_Å": ["S–Zn 2.35, S–Zn 2.46", "S–Zn 2.39, S–Zn 2.40"], "packings_relaxed_with_the_potential": 405, "DFT's_other_packings_above_it_eV_per_molecule": [0.02, 0.07]}, {"molecules_per_nm²": 1.99, "area_per_molecule_Å²": 50.3, "molecules_in_the_cell": 1, "k_points": "2×3", "energy_of_the_equation_per_molecule_eV": {"rev-vdW-DF2": -2.47, "r²SCAN+rVV10": -2.75, "optB88-vdW": -2.84, "BEEF-vdW": -2.27}, "energy_per_area_in_rev-vdW-DF2_eV_per_nm²": -4.9, "change_of_work_function_eV": {"rev-vdW-DF2": -0.12, "r²SCAN+rVV10": -0.07, "optB88-vdW": -0.11, "BEEF-vdW": -0.05}, "tilt_of_each_tail_degrees": [82], "thickness_Å": 5.3, "gauche_bonds_within_the_cell's_tails": 0, "each_molecule's_bonds_to_the_face_Å": ["S–Zn 2.38, S–Zn 2.41"], "packings_relaxed_with_the_potential": 193, "DFT's_other_packings_above_it_eV_per_molecule": [0.08, 0.12]}], "between_the_densities": {"molecules_per_nm²_with_the_lowest_energy_per_molecule": {"rev-vdW-DF2": 1.99, "r²SCAN+rVV10": 1.99, "optB88-vdW": 1.99, "BEEF-vdW": 1.99}, "one_density_is_within_0.05_eV_of_the_lowest_in_every_method": true, "energy_of_each_added_molecule_eV": {"from 1.99 to 2.39 per nm²": {"rev-vdW-DF2": -1.9, "r²SCAN+rVV10": -2.0, "optB88-vdW": -2.0, "BEEF-vdW": -2.0}, "from 2.39 to 2.98 per nm²": {"rev-vdW-DF2": -2.1, "r²SCAN+rVV10": -2.3, "optB88-vdW": -2.5, "BEEF-vdW": -2.2}}, "note": "An added molecule's energy is a small difference between two layers, which magnifies their errors several times."}, "structure_of_one_layer": {"molecules_per_nm²": 2.98, "cell_Å": [[6.451, 0.0, 0.0], [0.0, 5.196, 0.0], [0.0, 0.0, 36.0]], "atoms_Å": ["Zn 1.61 0.16 1.34 held", "O 1.61 1.97 1.00 held", "Zn 6.45 2.58 1.82 held", "O 6.45 4.54 1.96 held", "Zn 6.45 5.18 3.88 held", "O 0.00 1.94 3.77 held", "Zn 1.62 2.56 4.68 held", "O 1.61 4.53 4.76 held", "Zn 1.58 5.16 6.65", "O 1.56 1.94 6.59", "Zn 0.01 2.55 7.68", "O -0.01 4.54 7.67", "Zn 6.56 5.16 9.57", "O 6.46 1.96 9.65", "Zn 1.76 2.56 10.50", "O 1.64 4.49 10.47", "Zn 4.83 0.16 1.34 held", "O 4.84 1.97 1.00 held", "Zn 3.22 2.58 1.82 held", "O 3.22 4.54 1.96 held", "Zn 3.22 5.18 3.88 held", "O 3.23 1.94 3.77 held", "Zn 4.84 2.56 4.68 held", "O 4.84 4.53 4.76 held", "Zn 4.86 5.17 6.65", "O 4.90 1.95 6.59", "Zn 3.23 2.54 7.46", "O 3.23 4.52 7.54", "Zn 3.11 5.13 9.41", "O 3.25 1.89 9.29", "Zn 4.76 2.46 10.48", "O 4.82 4.51 10.44", "S 3.30 1.85 12.24", "C 3.31 3.14 13.55", "C 1.87 3.54 13.89", "C 1.83 4.32 15.19", "F 2.60 5.47 15.09", "F 2.37 3.56 16.20", "C 0.40 4.76 15.63", "F -0.06 5.67 14.70", "F -0.42 3.66 15.57", "C 0.27 5.39 17.05", "F 1.06 6.50 17.11", "F 0.70 4.49 17.98", "C -1.17 5.82 17.49", "F -1.09 6.44 18.68", "F -1.73 6.67 16.60", "F -1.97 4.73 17.61", "H 3.81 2.69 14.42", "H 3.88 4.02 13.23", "H 1.24 2.65 14.02", "H 1.45 4.16 13.07", "H 4.71 4.88 11.34"]}, "run_times": ["rev-vdW-DF2 relaxation of a molecule in VASP, with the learned potential PET-MAD-S choosing the steps (21 atoms): 427 s on 32 vCPUs (AMD EPYC).", "single points of a molecule in VASP, in rev-vdW-DF2, optB88-vdW, BEEF-vdW (21 atoms): 1,040 s on 32 vCPUs (AMD EPYC).", "single points of a molecule in VASP, in r²SCAN+rVV10 (21 atoms): 209 s on 32 vCPUs (AMD EPYC).", "search over packings with the learned potential PET-MAD-S and D3, 12 runs (41 to 69 atoms): 111 to 369 s each on 16 vCPUs (AMD EPYC, Intel Xeon).", "rev-vdW-DF2 relaxation in VASP, with the learned potential PET-MAD-S choosing the steps, 13 runs (53 to 122 atoms): 224 to 2,547 s each on 32 vCPUs (AMD EPYC, Intel Xeon).", "rev-vdW-DF2 relaxation in VASP, with the learned potential PET-MAD-S choosing the steps, 6 runs (32 to 48 atoms): 522 to 1,682 s each on 16 vCPUs (AMD EPYC, Intel Xeon).", "single points in VASP, in rev-vdW-DF2, optB88-vdW, BEEF-vdW, 4 runs (53 to 122 atoms): 453 to 1,955 s each on 32 vCPUs (AMD EPYC, Intel Xeon).", "single points in VASP, in r²SCAN+rVV10, 6 runs (32 to 122 atoms): 328 to 2,676 s each on 32 vCPUs (AMD EPYC, Intel Xeon).", "single points in VASP, in rev-vdW-DF2, with spin, 3 runs (53 to 122 atoms): 270 to 1,325 s each on 32 vCPUs (AMD EPYC, Intel Xeon).", "single points in VASP, in rev-vdW-DF2, optB88-vdW, BEEF-vdW, 2 runs (32 to 48 atoms): 625 to 1,126 s each on 16 vCPUs (AMD EPYC).", "search over packings with the learned potential PET-MAD-S and D3, 6 runs (98 to 122 atoms): 404 to 1,238 s each on 32 vCPUs (AMD EPYC, Intel Xeon)."]}